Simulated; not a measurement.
{"material": "P6₃22 CaTa₄O₁₁(11-20) on P-3m1 CaMg₂N₂(0001)", "family": "junctions of semiconductors and insulators", "design": {"substrate": "CaMg2N2", "film": "CaTa4O11", "fit": 1}, "method": "One abrupt interface between two stoichiometric slabs in vacuum, at 0 K, with the film strained to the substrate. Indices are on the axes of each space group's standard setting. Each crystal was relaxed beforehand in r²SCAN+rVV10 in VASP. The learned potential PET-MAD ranked its faces and endings, and with D3 chose the arrangement, and but for magnetic metals and some other magnets set the film's thinning and inner displacements and each slab's far face, which DFT holds as they are. r²SCAN+rVV10 in our DFT code (PAW, 480 eV, dipole correction) relaxed up to 6 Å on each side of the interface, and the same atoms of each slab alone, for up to three pairs of endings. The values are those of the pair with the highest work of separation less the cost of its two cuts, which is the potential's less what the bare slabs gain in DFT. Band edges are those of the unstrained bulk crystals in HSE06, plus any spin–orbit shift from r²SCAN in VASP, lined up by the atoms' potentials in each slab's middle, and followed to the interface along any field there.", "check_against_measurements": {"summary": "The valence offsets were compared with published measurements on 103 pairs, whatever face was measured, and the conduction offsets on 40, many of them derived from measured gaps. They were 0.91 and 0.93 eV off (root mean square). Half of the valence offsets were within 0.38 eV, but 19 missed by over 1 eV, and the worst by 3.9 eV. Sorted afterwards, those with a face that is said to be made neutral by a partly filled plane, or with a warning of a field, did no better than predicting no change, and those with a gap of over 6 eV were about 1.2 eV off. The work and the dipole are unchecked. About a fifth of the library was added after this comparison: most of its magnets, ordered alloys and semimetals, every crystal of over 24 atoms, and those with Pr, Nd or a noble gas.", "properties": {"valence offset": {"bar": "missed, with a mean error in a change of 0.92 eV, against a bar of 0.35 and 1.76 for predicting no change", "least_change_taken_as_resolved": "0.95 eV"}, "conduction offset": {"bar": "missed, with a mean error in a change of 0.70 eV, against a bar of 0.35 and 1.42 for predicting no change", "least_change_taken_as_resolved": "0.95 eV"}}}, "warnings": ["Only those faces of CaTa₄O₁₁ that have small cells were tried, so it may have one of lower energy.", "Nothing tests how far the two crystals would react in time, or whether this interface could be grown. Other faces, endings or oxygen contents can give very different values."], "caution": "Some of these results are doubtful; see the notes after them.", "substrate": {"formula": "CaMg2N2", "space_group": "P-3m1", "lattice_lengths_A": [3.523, 3.523, 6.041], "face": "(0001)", "cells_in_the_ending": 1, "outer_planes_before_relaxing": "Mg, N at 0.6 Å, Ca at 2.2 Å", "on_the_relaxed_bare_face": "each element's outermost atom lies at a depth of 0.0 Å for Mg, 0.6 Å for N and 2.2 Å for Ca", "hse06_gap_eV": 3.31, "r2scan_rvv10_gap_without_spin_orbit_coupling_eV": 2.78, "spin_orbit_coupling_included": false, "bare_ionisation_energy_eV": 3.78, "bare_electron_affinity_eV": 0.47}, "film": {"formula": "CaTa4O11", "space_group": "P6_322", "lattice_lengths_A": [6.202, 6.202, 12.276], "face": "(11-20)", "cells_in_the_ending": 1, "outer_planes_before_relaxing": "Ta₂O₂, O₆ at 0.6 Å, Ta₃O₂ at 1.1 Å, O₄ at 1.4 Å (the cut goes through a plane of Ta₃O₄, and leaves it partly filled, with Ta₂O₂)", "on_the_relaxed_bare_face": "each element's outermost atom lies at a depth of 0.0 Å for O, 1.1 Å for Ta and 1.3 Å for Ca", "note": "The lattice lengths are the unstrained crystal's, and the bare levels the strained film's.", "hse06_gap_eV": 4.95, "r2scan_rvv10_gap_without_spin_orbit_coupling_eV": 4.12, "spin_orbit_coupling_included": true, "bare_ionisation_energy_eV": 8.64, "bare_electron_affinity_eV": 3.69}, "fit": "1 cell of CaTa₄O₁₁(11-20) on 12 of CaMg₂N₂(0001), with [1-100] along [1-210], in 129.0 Å² and 372 atoms; the film is strained by −0.6% and −1.6% in the plane and +1.5% along its normal", "values": {"valence_offset_eV": -1.97, "conduction_offset_eV": -0.32, "work_of_separation_J_per_m2": 2.1, "shortest_distance_across_A": 1.92, "interface_dipole_eV": 2.89, "alignment": "staggered (type II), with the lower conduction edge in CaTa₄O₁₁ and the higher valence edge in CaMg₂N₂"}, "standard_errors": {}, "definitions": {"valence_offset_eV": "The film's valence edge less the substrate's.", "conduction_offset_eV": "The film's conduction edge less the substrate's.", "work_of_separation_J_per_m2": "The energy to part the interface into two relaxed slabs, with the film still strained.", "shortest_distance_across_A": "The shortest distance between an atom of the substrate and one of the film.", "interface_dipole_eV": "How far joining raises the film's levels against the substrate's, from where a common vacuum level puts them."}, "search": ["the learned potential PET-MAD, with D3's dispersion, relaxed 30 placings of 3 pairs of endings, and has a work of separation of 2.25 J/m² for this one", "CaMg₂N₂ ends, before relaxing and in one cell of its face, in Mg, N at 0.6 Å, Ca at 2.2 Å", "CaTa₄O₁₁ ends, before relaxing and in one cell of its face, in Ta₂O₂, O₆ at 0.6 Å, Ta₃O₂ at 1.1 Å, O₄ at 1.4 Å (the cut goes through a plane of Ta₃O₄, and leaves it partly filled, with Ta₂O₂)", "CaTa₄O₁₁ is chiral, and the search may have laid it in either hand"], "other_endings": ["in the same DFT with CaTa₄O₁₁ ending in O₃, Ta₃O₂ at 0.5 Å, O₄ at 0.9 Å, Ca₂Ta₂O₄ at 1.5 Å (the cut goes through a plane of O₆, and leaves it partly filled, with O₃), which ranks 0.32 J/m² behind: valence offset −2.52 eV, conduction offset −0.87 eV, dipole +1.71 eV and work of separation 1.93 J/m², with a bare ionisation energy of 8.00 eV for CaTa₄O₁₁ and Ta–N nearest across (its joined cell's furthest atom, of Mg, moved 1.36 Å; less sure, for a field in a slab, next to no gap in the joined cell, states deep in a bare slab's gap, a rearranged joined cell and the start of a reaction or of mixing)", "in the same DFT with CaTa₄O₁₁ ending in TaO₄, Ca₂Ta₂O₄ at 0.9 Å, TaO₄ at 1.6 Å, Ta₂O₂ at 1.9 Å (the cut goes through a plane of Ta₃O₆, and leaves it partly filled, with TaO₄), which ranks 0.38 J/m² behind: valence offset −2.13 eV, conduction offset −0.48 eV, dipole +1.48 eV and work of separation 1.71 J/m², with a bare ionisation energy of 7.38 eV for CaTa₄O₁₁ and Ta–N nearest across (its joined cell's furthest atom, of Mg, moved 1.53 Å; less sure, for a rearranged joined cell and a rearranged bare slab)"], "bonding": "shortest distance across 1.92 Å (Ta–N, the film's atom first); contacts within 1.17 times their covalent radii and 0.7 Å of both atoms' shortest: Ta–N 3.9 per nm² at 1.92–2.02 Å, O–Mg 11.6 per nm² at 1.97–2.18 Å, Ta–Mg 1.6 per nm² at 2.63–2.68 Å", "structure": {"cell_A": [[-5.285, -9.153, 0.0], [10.569, -6.102, 0.0], [0.0, 0.0, 50.4]], "symbols": "Mg N Ca N Mg Mg N Ca N Mg Mg N Ca N Mg Mg N Ca N Mg Mg N Ca N Mg Mg N Ca N Mg Mg N Ca N Mg Mg N Ca N Mg Mg N Ca N Mg Mg N Ca N Mg Mg N Ca N Mg Mg N Ca N Mg Mg N Ca N Mg Mg N Ca N Mg Mg N Ca N Mg Mg N Ca N Mg Mg N Ca N Mg Mg N Ca N Mg Mg N Ca N Mg Mg N Ca N Mg Mg N Ca N Mg Mg N Ca N Mg Mg N Ca N Mg Mg N Ca N Mg Mg N Ca N Mg Mg N Ca N Mg Mg N Ca N Mg Mg N Ca N Mg Mg N Ca N Mg Mg N Ca N Mg Mg N Ca N Mg Mg N Ca N Mg Mg N Ca N Mg Mg N Ca N Mg Mg N Ca N Mg Mg N Ca N Mg Ta O O O O Ca Ca Ta Ta O O O O O O O O Ta O O Ta Ta O O O O O O Ta Ta O O Ta O O O O Ca Ca Ta Ta O O O O O O O O Ta O O Ta Ta O O O O O O Ta Ta O O Ta O O O O Ca Ca Ta Ta O O O O O O O O Ta O O Ta Ta O O O O O O Ta Ta O O Ta O O O O Ca Ca Ta Ta O O O O O O O O Ta O O Ta Ta O O O O O O Ta Ta O O Ta O O O O Ca Ca Ta Ta O O O O O O O O Ta O O Ta Ta O O O O O O Ta Ta O O Ta O O O O Ca Ca Ta Ta O O O O O O O O Ta O O Ta Ta O O O O O O Ta Ta O O", "substrate_atoms": 180, "positions_from_the_learned_potential_A": [[0.0, -8.13, 6.9], [-1.76, -7.12, 7.5], [-1.75, -9.15, 9.1], [0.0, -8.14, 10.72], [-1.76, -7.12, 11.27], [0.0, -8.14, 12.96], [-1.76, -7.12, 13.52], [-1.76, -9.15, 15.13], [0.0, -8.14, 16.75], [-1.76, -7.12, 17.31], [0.03, -8.13, 18.98], [-1.75, -7.09, 19.57], [-1.57, -9.15, 21.1], [0.01, -8.07, 22.58], [-1.41, -7.17, 23.74], [-1.76, -5.08, 6.9], [7.05, -10.17, 7.5], [-3.52, -6.1, 9.1], [-1.76, -5.09, 10.72], [7.05, -10.17, 11.27], [-1.76, -5.09, 12.96], [7.05, -10.17, 13.52], [-3.52, -6.1, 15.13], [-1.76, -5.09, 16.75], [7.05, -10.17, 17.31], [-1.76, -5.06, 19.02], [7.07, -10.17, 19.64], [7.04, -12.11, 21.26], [-1.89, -4.97, 23.47], [6.45, -9.95, 23.75], [5.28, -11.19, 6.9], [3.52, -10.17, 7.5], [3.53, -12.2, 9.1], [5.29, -11.19, 10.72], [3.52, -10.17, 11.27], [5.28, -11.19, 12.96], [3.52, -10.17, 13.52], [3.52, -12.2, 15.13], [5.28, -11.19, 16.75], [3.52, -10.17, 17.31], [5.32, -11.17, 19.0], [3.56, -10.13, 19.52], [3.63, -12.25, 20.96], [5.28, -11.39, 22.52], [3.46, -10.9, 23.47], [3.52, -8.13, 6.9], [1.76, -7.12, 7.5], [1.77, -9.15, 9.1], [3.52, -8.14, 10.72], [1.76, -7.12, 11.27], [3.52, -8.14, 12.96], [1.76, -7.12, 13.52], [1.76, -9.15, 15.13], [3.52, -8.14, 16.75], [1.76, -7.12, 17.31], [3.52, -8.1, 19.02], [1.77, -7.09, 19.57], [1.8, -9.15, 21.27], [3.41, -7.81, 23.08], [1.47, -6.79, 23.55], [1.76, -5.08, 6.9], [0.0, -4.07, 7.5], [0.01, -6.1, 9.1], [1.76, -5.09, 10.72], [0.0, -4.07, 11.27], [1.76, -5.09, 12.96], [0.0, -4.07, 13.52], [0.0, -6.1, 15.13], [1.76, -5.09, 16.75], [0.0, -4.07, 17.31], [1.78, -5.09, 18.98], [-0.01, -4.08, 19.56], [0.06, -6.13, 21.09], [1.68, -4.87, 22.71], [0.06, -3.98, 23.51], [0.0, -2.03, 6.9], [8.81, -7.12, 7.5], [-1.75, -3.05, 9.1], [0.0, -2.03, 10.72], [8.81, -7.12, 11.27], [0.0, -2.03, 12.96], [8.81, -7.12, 13.52], [-1.76, -3.05, 15.13], [0.0, -2.03, 16.75], [8.81, -7.12, 17.31], [-0.04, -2.07, 18.98], [8.79, -7.16, 19.58], [8.58, -9.11, 21.37], [-0.09, -1.78, 23.45], [8.6, -6.89, 23.61], [7.05, -8.13, 6.9], [5.29, -7.12, 7.5], [5.29, -9.15, 9.1], [7.05, -8.14, 10.72], [5.29, -7.12, 11.27], [7.05, -8.14, 12.96], [5.28, -7.12, 13.52], [5.28, -9.15, 15.13], [7.05, -8.14, 16.75], [5.28, -7.12, 17.31], [7.03, -8.16, 19.0], [5.28, -7.12, 19.58], [5.2, -9.15, 21.23], [6.9, -8.04, 22.73], [5.33, -7.02, 23.67], [5.28, -5.08, 6.9], [3.52, -4.07, 7.5], [3.53, -6.1, 9.1], [5.29, -5.09, 10.72], [3.52, -4.07, 11.27], [5.28, -5.09, 12.96], [3.52, -4.07, 13.52], [3.52, -6.1, 15.13], [5.28, -5.09, 16.75], [3.52, -4.07, 17.31], [5.26, -5.09, 19.0], [3.51, -4.07, 19.54], [3.46, -5.97, 21.37], [5.42, -4.94, 23.23], [3.02, -3.41, 23.7], [-1.76, -11.19, 6.9], [-3.52, -10.17, 7.5], [1.77, -3.05, 9.1], [-1.76, -11.19, 10.72], [-3.52, -10.17, 11.27], [-1.76, -11.19, 12.96], [1.76, -1.02, 13.52], [1.76, -3.05, 15.13], [-1.76, -11.19, 16.75], [1.76, -1.02, 17.31], [-1.76, -11.17, 18.99], [1.71, -1.01, 19.5], [1.8, -3.04, 21.04], [-1.94, -11.03, 22.32], [-3.27, -10.09, 23.52], [-3.52, -8.13, 6.9], [5.29, -13.22, 7.5], [-5.28, -9.15, 9.1], [-3.52, -8.14, 10.72], [5.29, -13.22, 11.27], [-3.52, -8.14, 12.96], [5.28, -13.22, 13.52], [0.0, 0.0, 15.13], [-3.52, -8.14, 16.75], [5.28, -13.22, 17.31], [-3.51, -8.13, 19.0], [5.32, -13.24, 19.5], [10.48, -6.17, 21.08], [-3.4, -8.02, 23.92], [5.19, -13.27, 23.56], [3.52, -14.24, 6.9], [1.76, -13.22, 7.5], [7.05, -6.1, 9.1], [3.52, -14.24, 10.72], [1.76, -13.22, 11.27], [3.52, -14.24, 12.96], [7.05, -4.07, 13.52], [7.05, -6.1, 15.13], [3.52, -14.24, 16.75], [7.05, -4.07, 17.31], [8.8, -5.1, 18.96], [7.04, -4.12, 19.48], [7.06, -6.18, 21.08], [8.96, -5.18, 22.45], [2.12, -13.27, 23.03], [1.76, -11.19, 6.9], [0.0, -10.17, 7.5], [0.01, -12.2, 9.1], [1.76, -11.19, 10.72], [0.0, -10.17, 11.27], [1.76, -11.19, 12.96], [0.0, -10.17, 13.52], [5.28, -3.05, 15.13], [1.76, -11.19, 16.75], [0.0, -10.17, 17.31], [1.75, -11.18, 19.06], [-0.01, -10.15, 19.5], [-0.07, -12.15, 21.2], [1.81, -11.38, 22.26], [0.28, -10.21, 23.53], [4.46, -6.28, 42.94], [5.11, -14.65, 43.4], [-1.46, -7.06, 43.39], [3.46, -4.64, 43.49], [5.44, -7.91, 43.5], [0.68, -6.45, 42.43], [8.23, -6.1, 42.42], [6.24, -9.22, 42.28], [2.66, -3.34, 42.27], [2.89, -7.24, 42.54], [-0.5, -1.72, 42.45], [-1.2, -4.71, 42.48], [6.02, -5.3, 42.55], [7.8, -8.4, 41.83], [1.1, -4.16, 41.83], [2.57, -9.56, 41.63], [1.03, -12.12, 41.64], [-0.83, -3.23, 41.36], [6.68, -11.02, 42.41], [2.23, -1.54, 42.4], [-2.3, -6.34, 42.01], [-4.63, -9.26, 42.0], [4.48, -14.71, 40.87], [-0.86, -6.97, 40.86], [-3.46, -7.8, 41.66], [4.46, -6.29, 40.97], [3.72, -3.5, 40.79], [5.18, -9.08, 40.8], [3.28, -8.0, 40.52], [5.62, -4.55, 40.52], [1.64, -7.19, 40.29], [7.27, -5.36, 40.3], [1.8, -10.85, 40.47], [-1.9, -4.01, 39.99], [0.24, -2.44, 39.99], [0.31, -9.62, 40.0], [3.3, -12.07, 40.0], [-1.65, -10.8, 39.16], [5.27, -10.9, 39.16], [3.65, -13.91, 39.27], [-0.03, -7.79, 39.27], [0.57, -12.15, 39.32], [-3.01, -6.17, 39.44], [-3.95, -9.42, 39.45], [3.04, -9.56, 39.32], [5.25, -13.14, 38.6], [-1.64, -8.55, 38.61], [5.11, -5.13, 38.62], [3.78, -7.42, 38.61], [-3.48, -7.8, 38.42], [9.22, -6.46, 38.35], [-0.32, -6.09, 38.34], [0.19, -1.57, 38.25], [-1.86, -4.87, 38.24], [7.02, -10.16, 37.77], [1.89, -2.38, 37.76], [-0.83, -3.22, 37.85], [1.81, -10.85, 37.69], [1.16, -8.15, 37.75], [2.45, -13.55, 37.75], [0.86, -12.5, 37.34], [2.76, -9.19, 37.34], [4.31, -2.7, 37.21], [4.59, -9.84, 37.21], [4.45, -6.27, 37.13], [-4.14, -8.95, 36.98], [-2.81, -6.65, 36.97], [2.93, -5.08, 36.8], [5.97, -7.46, 36.8], [0.92, -6.28, 36.2], [7.98, -6.26, 36.2], [6.21, -9.33, 36.2], [2.7, -3.21, 36.2], [3.22, -7.58, 36.2], [-0.32, -1.49, 36.19], [-1.35, -4.95, 36.2], [5.69, -4.96, 36.2], [7.94, -8.62, 35.59], [0.96, -3.92, 35.59], [2.44, -9.68, 35.42], [1.18, -12.01, 35.41], [-0.83, -3.22, 35.25], [6.57, -10.99, 35.18], [2.33, -1.55, 35.18], [-2.52, -6.14, 35.04], [-4.43, -9.45, 35.04], [4.42, -14.69, 34.65], [-0.8, -7.0, 34.65], [-3.48, -7.79, 34.7], [4.45, -6.27, 34.54], [3.81, -3.57, 34.6], [5.1, -8.97, 34.6], [3.5, -7.92, 34.2], [5.4, -4.61, 34.2], [1.67, -7.27, 34.06], [7.24, -5.27, 34.06], [1.81, -10.85, 33.98], [-1.5, -4.37, 33.83], [-0.17, -2.07, 33.83], [0.29, -9.65, 33.65], [3.33, -12.04, 33.65], [-1.72, -10.86, 33.05], [5.34, -10.84, 33.05], [3.57, -13.91, 33.05], [0.05, -7.78, 33.05], [0.57, -12.15, 33.05], [-2.96, -6.07, 33.05], [-3.99, -9.52, 33.05], [3.05, -9.54, 33.05], [5.3, -13.19, 32.44], [-1.68, -8.5, 32.45], [5.08, -5.11, 32.27], [3.82, -7.44, 32.27], [-3.47, -7.79, 32.11], [9.21, -6.41, 32.03], [-0.31, -6.13, 32.03], [0.12, -1.56, 31.9], [-1.79, -4.87, 31.9], [7.07, -10.11, 31.51], [1.84, -2.43, 31.51], [-0.83, -3.22, 31.56], [1.81, -10.85, 31.39], [1.16, -8.15, 31.45], [2.45, -13.55, 31.45], [0.86, -12.5, 31.05], [2.76, -9.19, 31.05], [4.31, -2.7, 30.92], [4.59, -9.84, 30.92], [4.45, -6.27, 30.83], [-4.14, -8.95, 30.68], [-2.81, -6.65, 30.68], [2.93, -5.08, 30.51], [5.97, -7.46, 30.5], [0.92, -6.3, 29.94], [7.99, -6.28, 29.93], [6.2, -9.32, 29.93], [2.67, -3.22, 29.93], [3.22, -7.59, 29.91], [-0.35, -1.46, 29.87], [-1.34, -4.98, 29.9], [5.78, -4.98, 29.93], [7.94, -8.62, 29.3], [0.95, -3.92, 29.3], [2.4, -9.76, 29.19], [1.17, -12.06, 29.11], [-0.86, -3.25, 28.91], [6.56, -11.0, 28.85], [2.27, -1.53, 28.8], [-2.53, -6.12, 28.74], [-4.46, -9.45, 28.75], [4.39, -14.65, 28.21], [-0.83, -7.03, 28.29], [-3.51, -7.79, 28.36], [4.47, -6.19, 28.41], [3.81, -3.49, 28.35], [5.11, -8.94, 28.36], [3.58, -7.83, 27.88], [5.43, -4.51, 28.02], [1.69, -7.22, 27.85], [7.16, -5.33, 27.54], [1.9, -10.82, 27.69], [-1.55, -4.51, 27.59], [-0.24, -2.13, 27.49], [0.4, -9.61, 27.19], [3.35, -12.1, 27.27], [-1.61, -10.87, 26.79], [5.34, -10.72, 26.78], [3.52, -13.99, 26.61], [0.13, -7.74, 26.75], [0.69, -12.13, 26.78], [-3.08, -6.12, 26.53], [-4.22, -9.48, 26.59], [3.09, -9.51, 26.84], [5.14, -13.26, 25.65], [-1.69, -8.63, 26.12], [4.63, -4.97, 26.18], [4.16, -7.42, 26.08], [-3.46, -7.89, 25.84], [9.15, -6.54, 25.55], [-0.67, -6.42, 25.49], [0.12, -1.79, 25.48], [-1.89, -4.78, 25.48], [7.19, -9.8, 25.58], [2.0, -2.18, 25.14], [-0.31, -3.66, 25.44], [1.97, -10.1, 24.57], [1.48, -7.63, 25.33], [2.3, -13.4, 25.03], [5.63, -4.02, 24.98], [3.16, -8.64, 24.88], [-0.66, -11.64, 24.66], [4.66, -9.85, 24.72]], "relaxed_positions_A": [[0.0, -8.13, 6.9], [-1.76, -7.12, 7.5], [-1.75, -9.15, 9.1], [0.0, -8.14, 10.72], [-1.76, -7.12, 11.27], [0.0, -8.14, 12.96], [-1.76, -7.12, 13.52], [-1.76, -9.15, 15.13], [0.0, -8.14, 16.75], [-1.76, -7.12, 17.31], [0.03, -8.13, 18.99], [-1.75, -7.09, 19.59], [-1.57, -9.16, 21.12], [0.02, -8.06, 22.6], [-1.41, -7.17, 23.76], [-1.76, -5.08, 6.9], [7.05, -10.17, 7.5], [-3.52, -6.1, 9.1], [-1.76, -5.09, 10.72], [7.05, -10.17, 11.27], [-1.76, -5.09, 12.96], [7.05, -10.17, 13.52], [-3.52, -6.1, 15.13], [-1.76, -5.09, 16.75], [7.05, -10.17, 17.31], [-1.76, -5.06, 19.03], [7.06, -10.17, 19.67], [7.02, -12.09, 21.27], [-1.88, -4.96, 23.48], [6.44, -9.95, 23.77], [5.28, -11.19, 6.9], [3.52, -10.17, 7.5], [3.53, -12.2, 9.1], [5.29, -11.19, 10.72], [3.52, -10.17, 11.27], [5.28, -11.19, 12.96], [3.52, -10.17, 13.52], [3.52, -12.2, 15.13], [5.28, -11.19, 16.75], [3.52, -10.17, 17.31], [5.31, -11.17, 19.01], [3.55, -10.14, 19.53], [3.62, -12.24, 20.99], [5.28, -11.39, 22.55], [3.46, -10.92, 23.51], [3.52, -8.13, 6.9], [1.76, -7.12, 7.5], [1.77, -9.15, 9.1], [3.52, -8.14, 10.72], [1.76, -7.12, 11.27], [3.52, -8.14, 12.96], [1.76, -7.12, 13.52], [1.76, -9.15, 15.13], [3.52, -8.14, 16.75], [1.76, -7.12, 17.31], [3.52, -8.11, 19.02], [1.77, -7.09, 19.59], [1.79, -9.16, 21.28], [3.41, -7.81, 23.11], [1.48, -6.79, 23.57], [1.76, -5.08, 6.9], [0.0, -4.07, 7.5], [0.01, -6.1, 9.1], [1.76, -5.09, 10.72], [0.0, -4.07, 11.27], [1.76, -5.09, 12.96], [0.0, -4.07, 13.52], [0.0, -6.1, 15.13], [1.76, -5.09, 16.75], [0.0, -4.07, 17.31], [1.78, -5.09, 18.99], [-0.01, -4.08, 19.58], [0.06, -6.13, 21.11], [1.69, -4.88, 22.72], [0.07, -3.99, 23.54], [0.0, -2.03, 6.9], [8.81, -7.12, 7.5], [-1.75, -3.05, 9.1], [0.0, -2.03, 10.72], [8.81, -7.12, 11.27], [0.0, -2.03, 12.96], [8.81, -7.12, 13.52], [-1.76, -3.05, 15.13], [0.0, -2.03, 16.75], [8.81, -7.12, 17.31], [-0.04, -2.07, 18.99], [8.79, -7.15, 19.6], [8.59, -9.11, 21.39], [-0.1, -1.8, 23.47], [8.59, -6.89, 23.64], [7.05, -8.13, 6.9], [5.29, -7.12, 7.5], [5.29, -9.15, 9.1], [7.05, -8.14, 10.72], [5.29, -7.12, 11.27], [7.05, -8.14, 12.96], [5.28, -7.12, 13.52], [5.28, -9.15, 15.13], [7.05, -8.14, 16.75], [5.28, -7.12, 17.31], [7.03, -8.16, 19.02], [5.28, -7.12, 19.6], [5.2, -9.15, 21.25], [6.9, -8.03, 22.75], [5.33, -7.01, 23.7], [5.28, -5.08, 6.9], [3.52, -4.07, 7.5], [3.53, -6.1, 9.1], [5.29, -5.09, 10.72], [3.52, -4.07, 11.27], [5.28, -5.09, 12.96], [3.52, -4.07, 13.52], [3.52, -6.1, 15.13], [5.28, -5.09, 16.75], [3.52, -4.07, 17.31], [5.27, -5.09, 19.0], [3.51, -4.07, 19.56], [3.46, -5.98, 21.37], [5.4, -4.94, 23.27], [3.04, -3.45, 23.7], [-1.76, -11.19, 6.9], [-3.52, -10.17, 7.5], [1.77, -3.05, 9.1], [-1.76, -11.19, 10.72], [-3.52, -10.17, 11.27], [-1.76, -11.19, 12.96], [1.76, -1.02, 13.52], [1.76, -3.05, 15.13], [-1.76, -11.19, 16.75], [1.76, -1.02, 17.31], [-1.76, -11.17, 19.0], [1.71, -1.01, 19.52], [1.81, -3.03, 21.06], [-1.93, -11.04, 22.34], [-3.24, -10.1, 23.55], [-3.52, -8.13, 6.9], [5.29, -13.22, 7.5], [-5.28, -9.15, 9.1], [-3.52, -8.14, 10.72], [5.29, -13.22, 11.27], [-3.52, -8.14, 12.96], [5.28, -13.22, 13.52], [0.0, 0.0, 15.13], [-3.52, -8.14, 16.75], [5.28, -13.22, 17.31], [-3.51, -8.13, 19.01], [5.31, -13.24, 19.52], [10.48, -6.16, 21.09], [-3.39, -8.03, 23.95], [5.19, -13.27, 23.59], [3.52, -14.24, 6.9], [1.76, -13.22, 7.5], [7.05, -6.1, 9.1], [3.52, -14.24, 10.72], [1.76, -13.22, 11.27], [3.52, -14.24, 12.96], [7.05, -4.07, 13.52], [7.05, -6.1, 15.13], [3.52, -14.24, 16.75], [7.05, -4.07, 17.31], [8.8, -5.1, 18.97], [7.04, -4.12, 19.49], [7.06, -6.18, 21.09], [8.96, -5.18, 22.47], [2.11, -13.29, 23.05], [1.76, -11.19, 6.9], [0.0, -10.17, 7.5], [0.01, -12.2, 9.1], [1.76, -11.19, 10.72], [0.0, -10.17, 11.27], [1.76, -11.19, 12.96], [0.0, -10.17, 13.52], [5.28, -3.05, 15.13], [1.76, -11.19, 16.75], [0.0, -10.17, 17.31], [1.75, -11.19, 19.06], [-0.0, -10.15, 19.52], [-0.06, -12.14, 21.2], [1.81, -11.39, 22.31], [0.28, -10.22, 23.56], [4.46, -6.28, 42.96], [5.11, -14.65, 43.42], [-1.46, -7.06, 43.41], [3.46, -4.64, 43.51], [5.44, -7.91, 43.52], [0.68, -6.45, 42.45], [8.23, -6.1, 42.44], [6.24, -9.22, 42.3], [2.66, -3.34, 42.29], [2.89, -7.24, 42.56], [-0.5, -1.72, 42.47], [-1.2, -4.71, 42.5], [6.02, -5.3, 42.57], [7.8, -8.4, 41.85], [1.1, -4.16, 41.85], [2.57, -9.56, 41.65], [1.03, -12.12, 41.66], [-0.83, -3.23, 41.38], [6.68, -11.02, 42.43], [2.23, -1.54, 42.42], [-2.3, -6.34, 42.03], [-4.63, -9.26, 42.02], [4.48, -14.71, 40.89], [-0.86, -6.96, 40.88], [-3.46, -7.8, 41.68], [4.46, -6.29, 40.99], [3.72, -3.49, 40.81], [5.18, -9.08, 40.82], [3.28, -7.99, 40.54], [5.62, -4.55, 40.54], [1.64, -7.19, 40.32], [7.27, -5.36, 40.32], [1.8, -10.85, 40.49], [-1.9, -4.01, 40.01], [0.24, -2.44, 40.01], [0.31, -9.62, 40.02], [3.3, -12.07, 40.02], [-1.65, -10.8, 39.19], [5.27, -10.9, 39.18], [3.65, -13.91, 39.29], [-0.03, -7.79, 39.29], [0.57, -12.15, 39.34], [-3.01, -6.17, 39.46], [-3.95, -9.41, 39.47], [3.04, -9.56, 39.34], [5.25, -13.14, 38.62], [-1.64, -8.55, 38.63], [5.11, -5.13, 38.64], [3.78, -7.42, 38.63], [-3.48, -7.79, 38.44], [9.22, -6.46, 38.37], [-0.32, -6.09, 38.36], [0.19, -1.57, 38.27], [-1.86, -4.87, 38.26], [7.02, -10.15, 37.79], [1.89, -2.38, 37.79], [-0.83, -3.22, 37.87], [1.81, -10.85, 37.71], [1.17, -8.15, 37.77], [2.45, -13.55, 37.77], [0.86, -12.5, 37.36], [2.76, -9.19, 37.36], [4.31, -2.69, 37.23], [4.59, -9.84, 37.23], [4.45, -6.27, 37.15], [-4.14, -8.94, 37.0], [-2.81, -6.65, 36.99], [2.93, -5.08, 36.82], [5.97, -7.46, 36.82], [0.92, -6.28, 36.22], [7.98, -6.26, 36.22], [6.21, -9.33, 36.22], [2.7, -3.21, 36.22], [3.22, -7.58, 36.22], [-0.32, -1.49, 36.21], [-1.35, -4.94, 36.22], [5.69, -4.96, 36.22], [7.94, -8.61, 35.61], [0.96, -3.92, 35.61], [2.44, -9.68, 35.44], [1.18, -12.01, 35.43], [-0.83, -3.22, 35.28], [6.57, -10.99, 35.2], [2.34, -1.55, 35.2], [-2.52, -6.14, 35.06], [-4.43, -9.45, 35.06], [4.42, -14.69, 34.67], [-0.8, -7.0, 34.67], [-3.47, -7.79, 34.72], [4.46, -6.27, 34.56], [3.81, -3.57, 34.62], [5.1, -8.97, 34.62], [3.5, -7.92, 34.22], [5.4, -4.61, 34.22], [1.67, -7.27, 34.08], [7.24, -5.26, 34.08], [1.81, -10.84, 34.0], [-1.5, -4.37, 33.85], [-0.17, -2.07, 33.85], [0.29, -9.65, 33.67], [3.33, -12.04, 33.67], [-1.72, -10.86, 33.07], [5.34, -10.83, 33.07], [3.57, -13.9, 33.07], [0.05, -7.78, 33.07], [0.57, -12.15, 33.07], [-2.96, -6.06, 33.07], [-3.99, -9.52, 33.07], [3.05, -9.54, 33.07], [5.3, -13.19, 32.46], [-1.68, -8.5, 32.47], [5.08, -5.11, 32.29], [3.82, -7.43, 32.29], [-3.47, -7.79, 32.13], [9.21, -6.41, 32.05], [-0.31, -6.13, 32.05], [0.12, -1.56, 31.92], [-1.79, -4.87, 31.92], [7.07, -10.11, 31.53], [1.84, -2.43, 31.53], [-0.83, -3.22, 31.58], [1.81, -10.85, 31.41], [1.17, -8.15, 31.47], [2.45, -13.55, 31.47], [0.86, -12.5, 31.07], [2.76, -9.19, 31.07], [4.31, -2.69, 30.94], [4.59, -9.84, 30.94], [4.45, -6.27, 30.86], [-4.14, -8.94, 30.7], [-2.81, -6.65, 30.7], [2.93, -5.08, 30.53], [5.97, -7.46, 30.52], [0.92, -6.29, 29.94], [7.99, -6.27, 29.92], [6.2, -9.32, 29.94], [2.67, -3.22, 29.93], [3.22, -7.59, 29.94], [-0.35, -1.46, 29.9], [-1.34, -4.98, 29.93], [5.79, -4.98, 29.96], [7.95, -8.62, 29.32], [0.95, -3.92, 29.32], [2.41, -9.76, 29.22], [1.18, -12.07, 29.13], [-0.86, -3.25, 28.94], [6.56, -11.0, 28.88], [2.28, -1.54, 28.83], [-2.53, -6.12, 28.74], [-4.46, -9.46, 28.75], [4.4, -14.65, 28.22], [-0.83, -7.02, 28.3], [-3.5, -7.8, 28.38], [4.48, -6.19, 28.46], [3.82, -3.5, 28.38], [5.11, -8.93, 28.38], [3.57, -7.82, 27.91], [5.45, -4.51, 28.05], [1.7, -7.22, 27.87], [7.17, -5.34, 27.6], [1.91, -10.83, 27.71], [-1.55, -4.5, 27.62], [-0.23, -2.11, 27.53], [0.41, -9.62, 27.23], [3.35, -12.11, 27.29], [-1.6, -10.88, 26.8], [5.34, -10.71, 26.81], [3.53, -13.99, 26.62], [0.13, -7.74, 26.76], [0.7, -12.13, 26.8], [-3.08, -6.12, 26.57], [-4.19, -9.49, 26.61], [3.1, -9.52, 26.87], [5.15, -13.26, 25.69], [-1.67, -8.64, 26.14], [4.67, -5.0, 26.21], [4.14, -7.42, 26.1], [-3.45, -7.89, 25.87], [9.16, -6.54, 25.58], [-0.69, -6.42, 25.52], [0.13, -1.81, 25.49], [-1.89, -4.78, 25.5], [7.18, -9.81, 25.6], [2.0, -2.2, 25.15], [-0.31, -3.67, 25.47], [1.97, -10.1, 24.62], [1.47, -7.63, 25.35], [2.3, -13.41, 25.06], [5.63, -4.02, 25.01], [3.16, -8.64, 24.89], [-0.68, -11.64, 24.7], [4.66, -9.85, 24.74]], "largest_force_eV_per_A": 0.013}, "notes_on_the_results": {"warnings": ["CaTa₄O₁₁'s bare levels, and so the dipole, are those of its partly filled plane, and may be far from a real surface's. So may the line-up, where the crystals hardly bond.", "The crystals have begun to react or mix, and the values include that. These atoms have lost at least half of their shortest bonds to their own crystal, and are bonded to the other: 1 O of CaTa₄O₁₁ (from Ta to Mg).", "Alone, the slab of CaTa₄O₁₁ has rearranged, moving an atom of Ca by 1.5 Å. Its bare levels are that slab's, and the work is measured against it."]}, "run_times": ["structure search with the learned potential PET-MAD and D3 (372 atoms): 2,230 s on 16 vCPUs (AMD EPYC).", "r²SCAN+rVV10 potentials and edges of a bulk crystal in our DFT code, 2 runs (5 to 32 atoms): 5 to 14 s each on 16 vCPUs (AMD EPYC).", "HSE06 band edges of a bulk crystal in our DFT code (5 atoms): 5 s on 16 vCPUs (AMD EPYC).", "HSE06 band edges of a bulk crystal in our DFT code (32 atoms): 20 s on 60 vCPUs (AMD EPYC).", "r²SCAN+rVV10 relaxation of a slab in our DFT code, 9 runs (180 to 372 atoms): 225 to 4,137 s each on 16 vCPUs (AMD EPYC, Intel Xeon).", "r²SCAN+rVV10 single point of a slab in our DFT code, 7 runs (180 to 372 atoms): 82 to 1,566 s each on 16 vCPUs (AMD EPYC, Intel Xeon)."]}